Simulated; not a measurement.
{"material": "P6₃/mmc Lu(0001) on C2/m BaBiO₃(001)", "family": "metals on semiconductors and insulators", "design": {"substrate": "BaBiO3", "film": "Lu", "fit": 1}, "method": "Our DFT code. r²SCAN+rVV10 with PAW at 480 eV and a dipole correction, on two stoichiometric slabs that meet at one interface, in vacuum. A metal's slab is about 12 Å thick, and another's about 18 to 22 Å, or less in the densest crystals. The learned potential PET-MAD, with D3, thins the strained film, relaxes each slab's far face, and searches the placings of a few stored endings. It moves a magnetic metal, and some other magnets, only as a whole, and those thin as a usual metal does. For up to three pairs of endings, DFT then relaxes up to 6 Å on each side of the interface, with the rest of the film rigid, and the same atoms of each slab alone. The values are those of the pair with the highest work of separation less the cost of its two cuts, which is the potential's less what the bare slabs gain in DFT. Band edges are the unstrained bulk crystals' in HSE06, plus spin–orbit shifts from r²SCAN in VASP where an element is as heavy as Cu (in a magnet, only with Se, Br, Te or I). They are lined up by the atoms' potentials in each slab's middle, and followed to the interface along any field there. Where a metal's carriers enter r²SCAN's own bands, they are read just behind the relaxed atoms. The crystals were relaxed once beforehand in VASP's r²SCAN+rVV10, and PET-MAD ranked their faces.", "check_against_measurements": {"summary": "The barriers were compared with published measurements on 249 pairs, whatever face was measured and with a pair's two barriers related by its measured gap, and were 0.45 eV off for electrons and 0.53 for holes (root mean square), with the largest misses on wide gaps. Their differences between two substrates under one metal beat predicting none, though for electrons only narrowly without the gaps of over 5 eV, but those between two metals on one substrate didn't: they were 0.44 eV off against 0.38, though 70% of those measured at 0.2 eV or more had the right sign. The works were compared with those of 62 pairs, mostly from liquid drops on ceramics or glass and then raised by 28% (the median by which the solid metals' calculated surface energies exceed their liquids' measured surface tensions), and were 0.76 J/m² too high on average, most of all on nitrides, SiC and diamond, and their differences were worse than predicting none (1.04 against 0.54 J/m²). The dipole is unchecked. Where two metals' barriers were calculated to differ by 0.65 eV or more, the measured difference was typically a third of that, so a ranking of metals is the calculation's, and may not hold in real contacts. The 25 electron barriers that were calculated at 0.6 eV or less, with 1.5 eV or more for holes, were 0.5 eV too low on average. About a fifth of the library was added after this comparison: most of its magnets, ordered alloys and semimetals, every crystal of over 24 atoms, and those with Pr, Nd or a noble gas. Eleven electron barriers with those metals, seven of them Cr's, were then 0.77 eV off, or 0.43 without Cr on BN, which was 2.2 eV too low. Three more were stopped unfinished.", "properties": {"electron barrier": {"bar": "missed, with an error in a change of substrate of 0.63 eV, against a bar of 0.40 and 1.31 for predicting no change", "least_change_taken_as_resolved": "0.65 eV"}, "hole barrier": {"bar": "missed, with an error in a change of substrate of 0.80 eV, against a bar of 0.40 and 1.71 for predicting no change", "least_change_taken_as_resolved": "0.8 eV"}}, "failed": {"a barrier's change between two metals on one substrate": "an error of 0.44 eV, against a bar of 0.40 and 0.38 for predicting no change", "work of separation": "an error in a change of 1.04 J/m², against a bar of 0.45 and 0.54 for predicting no change"}}, "known_limit": "Against measurements of liquid metals on crystals with a gap, this method's works of separation did worse than predicting no change. They are those of ideal, clean faces, and can be many times the measured ones, above all on diamond, SiC and nitrides. Where our DFT code holds a lanthanide's 4f shell in the core, it uses pslibrary's PAW files with an added f projector. That projector was set by agreement with VASP, so a repeat in VASP isn't wholly independent. Our DFT code often warns that a k-mesh, which is shifted off Γ, lacks the crystal's symmetry. For 107 bulk crystals with that warning, the HSE06 gaps were within 0.1 eV of VASP's. Its effect on the slabs is untested.", "no_result": "In the learned potential PET-MAD the two crystals' atoms mix at once, so the search found no abrupt interface.", "run_times": ["HSE06 band edges of a bulk crystal in our DFT code (10 atoms): 16 s on 16 vCPUs (AMD EPYC).", "r²SCAN+rVV10 potentials and edges of a bulk crystal in our DFT code (10 atoms): 6 s on 16 vCPUs (Intel Xeon)."]}